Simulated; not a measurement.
{"formula": "Fr2ReI6", "space_group": "Fm-3m", "property": "magnetic ordering temperature, exchange couplings and magnons", "method": {"name": "r²SCAN+rVV10 fit to collinear orders' energies, with a classical Monte Carlo", "program": "The DFT code and UppASD 6.0.2", "known_error": "On insulators in our tests, it came within a quarter of the measured ordering temperature for 8 of 17, and was mostly too high."}, "notes": ["The couplings are from the energies of collinear orders, with the relaxed crystal held. 8 runs were made, in cells of up to 36 atoms. The k-meshes have 9 to 18 points.", "The Curie–Weiss temperature is much rougher than an ordering temperature, and can have the wrong sign where couplings compete.", "A coupling's neighbours are the number of such pairs that an atom of its first site has, on average.", "With the same couplings, quantum spins S would have mean-field and Curie–Weiss temperatures (S + 1)/S times as large as these classical ones.", "The values leave out spin–orbit coupling.", "The remaining notes are on the crystal's structure and ground state.", "Nearly all the compounds of Fr from which the hull is built are copies of like elements' compounds, so a missing competing phase is likelier than usual.", "Without a U, the gap in r²SCAN+rVV10 of a compound with moments on an open d shell can be several times too narrow.", "With spin–orbit coupling a gap in r²SCAN+rVV10 is usually too narrow, so it needn't be nearer the real one than the gap without.", "The magnetic orders were compared without spin–orbit coupling, which is strong on Re, and can change which is lowest.", "r²SCAN+rVV10 can choose the wrong magnetic order, or give one to a crystal that really has none."], "caution": "Some of these results are doubtful; see the notes after them.", "values": {"neel_temperature_K": null, "mean_field_temperature_K": 28, "curie_weiss_temperature_K": -85, "model_keeps_the_order": true, "magnon_bandwidth_meV": 9.8, "mean_spins_with_what_they_induce_μB": {"Re": 3.0}, "chief_couplings": [{"pair": "Re–Re", "distance_Å": 8.12, "neighbours": 12, "spins": "67% opposed", "J_meV": -1.83}]}, "structure": {"cell": {"a": 11.486}, "sites": [["Fr", "8c", 0.25, 0.25, 0.25], ["Re", "4a", 0, 0, 0], ["I", "24e", 0.2385, 0, 0]], "relaxed_in": "r²SCAN+rVV10", "starting_structure": "a guess, made by putting other elements into another crystal's structure, with its cell estimated from like compounds, by learned potentials and a fit to DFT's volumes"}, "ground_state": {"method": "r²SCAN+rVV10", "program": "dft", "energy_above_hull_meV_per_atom": 0, "magnetic_order": "antiferromagnetic"}, "notes_on_the_results": {"notes": ["They are fitted to E = −Σ J e·e over pairs of unit vectors, so a positive J favours parallel spins. There is 1 coupling, out to 8.1 Å, which takes in those of longer bonds. The fit misses the energies by 0.16 meV per spin, where those energies span 15 meV per spin. So large a misfit could hide weak couplings that matter, so the results are rough.", "All of one atom's couplings add up to: Re +7.34 meV. In such a sum each counts as positive where it favours this order. In the model, parallel spins lie 15 meV per spin above this order, with the structure held.", "In the model this order is stable against every small turn, so no spiral, canting or other order lies lower.", "In a classical Monte Carlo (UppASD) it orders at 9.4 K, against 28 K in mean field. In two directions or three the order has next to no stiffness against a slow twist, since its couplings are weak there, or cancel. The Monte Carlo's figure then rests on what little holds the order together, and on the shape of the sample that was simulated, so it isn't given as a value. Whether and where the real crystal orders would also depend on quantum fluctuations and on the anisotropy, which is left out.", "The magnons are from linear spin-wave theory without anisotropy, and long waves travel at 8.5 km/s in the fastest direction. The long waves' speed in the slowest direction couldn't be settled. But the long waves depend too much on distant couplings for that to be given as a value.", "The remaining notes are on the crystal's structure and ground state.", "The ground state's band edges weren't searched for again with spin–orbit coupling, so its gap with that may be too wide."]}, "run_times": {"this_property": ["r²SCAN+rVV10 single point, 4 runs (18 atoms, spin-polarised): from 2.1 min to 3.4 min (both of those: 16 k-points) on 4 vCPUs (Intel Xeon), summing to 11 min.", "r²SCAN+rVV10 single point, 4 runs (36 atoms, 9 k-points, spin-polarised): 84 s to 3.0 min each on 16 vCPUs, summing to 7.8 min.", "UppASD, classical Heisenberg Monte Carlo temperature scan with the model's ground state and spin waves (2 spins and 12 couplings per cell, supercells of some thousands of spins): 31 s on 16 vCPUs (AMD EPYC).", "Together these used 3.0 vCPU-hours."]}}